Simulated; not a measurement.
{"material": "R-3m SrSn₂As₂(0001) on P6₃/m Si₃N₄(10-10)", "family": "metals on semiconductors and insulators", "design": {"substrate": "Si3N4", "film": "SrSn2As2", "fit": 1}, "method": "One abrupt interface between two stoichiometric slabs in vacuum, at 0 K, with the film strained to the substrate. Indices are on the axes of each space group's standard setting. Each crystal was relaxed beforehand in r²SCAN+rVV10 in VASP. The learned potential PET-MAD ranked its faces and endings, and with D3 chose the arrangement, and but for magnetic metals and some other magnets set the film's thinning and inner displacements and each slab's far face, which DFT holds as they are. r²SCAN+rVV10 in our DFT code (PAW, 480 eV, dipole correction) relaxed up to 6 Å on each side of the interface, and the same atoms of each slab alone, for up to three pairs of endings. The values are those of the pair with the highest work of separation less the cost of its two cuts, which is the potential's less what the bare slabs gain in DFT. Band edges are those of the unstrained bulk crystals in HSE06, plus any spin–orbit shift from r²SCAN in VASP, lined up by the atoms' potentials in each slab's middle, and followed to the interface along any field there.", "check_against_measurements": {"summary": "The barriers were compared with published measurements on 249 pairs, whatever face was measured and with a pair's two barriers related by its measured gap, and were 0.45 eV off for electrons and 0.53 for holes (root mean square), with the largest misses on wide gaps. Their differences between two substrates under one metal beat predicting none, though for electrons only narrowly without the gaps of over 5 eV, but those between two metals on one substrate didn't: they were 0.44 eV off against 0.38, though 70% of those measured at 0.2 eV or more had the right sign. The works were compared with those of 62 pairs, mostly from liquid drops on ceramics or glass and then raised by 28% (the median by which the solid metals' calculated surface energies exceed their liquids' measured surface tensions), and were 0.76 J/m² too high on average, most of all on nitrides, SiC and diamond, and their differences were worse than predicting none (1.04 against 0.54 J/m²). The dipole is unchecked. Where two metals' barriers were calculated to differ by 0.65 eV or more, the measured difference was typically a third of that, so a ranking of metals is the calculation's, and may not hold in real contacts. The 25 electron barriers that were calculated at 0.6 eV or less, with 1.5 eV or more for holes, were 0.5 eV too low on average. About a fifth of the library was added after this comparison: most of its magnets, ordered alloys and semimetals, every crystal of over 24 atoms, and those with Pr, Nd or a noble gas. Eleven electron barriers with those metals, seven of them Cr's, were then 0.77 eV off, or 0.43 without Cr on BN, which was 2.2 eV too low. Three more were stopped unfinished.", "properties": {"electron barrier": {"bar": "missed, with an error in a change of substrate of 0.63 eV, against a bar of 0.40 and 1.31 for predicting no change", "least_change_taken_as_resolved": "0.65 eV"}, "hole barrier": {"bar": "missed, with an error in a change of substrate of 0.80 eV, against a bar of 0.40 and 1.71 for predicting no change", "least_change_taken_as_resolved": "0.8 eV"}}, "failed": {"a barrier's change between two metals on one substrate": "an error of 0.44 eV, against a bar of 0.40 and 0.38 for predicting no change", "work of separation": "an error in a change of 1.04 J/m², against a bar of 0.45 and 0.54 for predicting no change"}}, "known_limit": "Against measurements of liquid metals on crystals with a gap, this method's works of separation did worse than predicting no change. They are those of ideal, clean faces, and can be many times the measured ones, above all on diamond, SiC and nitrides.", "warnings": ["Nothing tests how far the two crystals would react in time, or whether this interface could be grown. Other faces, endings or oxygen contents can give very different values."], "caution": "Some of these results are doubtful; see the notes after them.", "substrate": {"formula": "Si3N4", "space_group": "P6_3/m", "lattice_lengths_A": [7.597, 7.597, 2.903], "face": "(10-10)", "cells_in_the_ending": 1, "outer_planes_before_relaxing": "Si, N₃ at 0.6 Å, Si at 1.1 Å, Si at 1.5 Å", "on_the_relaxed_bare_face": "each element's outermost atom lies at a depth of 0.0 Å for N and 0.1 Å for Si", "hse06_gap_eV": 5.79, "r2scan_rvv10_gap_without_spin_orbit_coupling_eV": 4.97, "spin_orbit_coupling_included": false, "bare_ionisation_energy_eV": 7.76, "bare_electron_affinity_eV": 1.97}, "film": {"formula": "SrSn2As2", "space_group": "R-3m", "lattice_lengths_A": [4.23, 4.23, 26.685], "face": "(0001)", "cells_in_the_ending": 1, "outer_planes_before_relaxing": "Sn, As at 1.4 Å", "on_the_relaxed_bare_face": "each element's outermost atom lies at a depth of 0.0 Å for Sn, 1.4 Å for As and 3.3 Å for Sr", "note": "The lattice lengths are the unstrained crystal's, and the bare levels the strained film's.", "bare_work_function_eV": 3.9}, "fit": "4 cells of SrSn₂As₂(0001) on 3 of Si₃N₄(10-10), with [10-10] along [1-210], in 66.2 Å² and 166 atoms; the film is strained by +3.7% and +2.9% in the plane and −3.4% along its normal", "values": {"electron_barrier_eV": 3.74, "hole_barrier_eV": 2.06, "work_of_separation_J_per_m2": 1.32, "shortest_distance_across_A": 2.17, "interface_dipole_eV": -1.8}, "standard_errors": {"electron_barrier_eV": 0.09, "hole_barrier_eV": 0.09, "interface_dipole_eV": 0.09}, "definitions": {"electron_barrier_eV": "The substrate's conduction edge less the Fermi level.", "hole_barrier_eV": "The Fermi level less the substrate's valence edge.", "work_of_separation_J_per_m2": "The energy to part the interface into two relaxed slabs, with the film still strained.", "shortest_distance_across_A": "The shortest distance between an atom of the substrate and one of the film.", "interface_dipole_eV": "How far joining raises the film's levels against the substrate's, from where a common vacuum level puts them.", "standard_errors": "Rough allowances for tied endings, a field in a slab, charge in r²SCAN's bands or a semimetal's gap on the k-mesh. They aren't statistical, and leave out the method's own error."}, "search": ["the learned potential PET-MAD, with D3's dispersion, relaxed 32 placings, and has a work of separation of 1.35 J/m² for this one", "Si₃N₄ ends, before relaxing and in one cell of its face, in Si, N₃ at 0.6 Å, Si at 1.1 Å, Si at 1.5 Å", "SrSn₂As₂ ends, before relaxing and in one cell of its face, in Sn, As at 1.4 Å"], "other_endings": [], "bonding": "shortest distance across 2.17 Å (Sn–N, the film's atom first); contacts within 1.17 times their covalent radii and 0.7 Å of both atoms' shortest: Sn–N 4.5 per nm² at 2.17–2.21 Å, As–Si 1.5 per nm² at 2.54 Å, Sn–Si 3.0 per nm² at 2.63 Å", "structure": {"cell_A": [[0.0, 7.597, 0.0], [-8.708, 0.0, 0.0], [0.0, 0.0, 48.0]], "symbols": "Si N N N Si Si N N Si Si N N N Si Si N N N Si Si N N Si Si N N N Si Si N N N Si Si N N Si Si N N N Si Si N N N Si Si N N Si Si N N N Si Si N N N Si Si N N Si Si N N N Si Si N N N Si Si N N Si Si N N N Si Si N N N Si Si N N Si Si N N N Si Si N N N Si Si N N Si Si N N N Si Si N N N Si Si N N Si Si N N N Si Sn As Sr As Sn Sn As Sr As Sn Sn As Sr As Sn Sn As Sr As Sn Sn As Sr As Sn Sn As Sr As Sn Sn As Sr As Sn Sn As Sr As Sn", "substrate_atoms": 126, "positions_from_the_learned_potential_A": [[-5.08, 7.37, 6.69], [-3.63, 3.79, 6.51], [-3.63, 6.57, 6.63], [-5.08, 1.39, 6.81], [-3.63, 2.33, 7.22], [-3.63, 5.01, 7.58], [-5.08, 5.27, 8.54], [-3.63, 2.35, 8.97], [-5.08, 2.41, 9.91], [-5.08, 5.4, 10.27], [-3.63, 6.23, 10.72], [-5.08, 1.01, 10.93], [-5.08, 3.8, 10.94], [-3.63, 0.22, 11.43], [-5.08, 3.58, 12.66], [-3.63, 7.6, 13.14], [-3.63, 2.78, 13.16], [-5.08, 5.17, 13.36], [-3.63, 6.0, 13.81], [-3.63, 1.38, 14.18], [-5.08, 1.41, 15.13], [-3.63, 6.19, 15.53], [-5.08, 6.22, 16.48], [-5.08, 1.59, 16.86], [-3.63, 2.43, 17.3], [-5.08, 4.82, 17.51], [-5.08, 0.0, 17.53], [-3.63, 4.01, 18.0], [-5.08, 7.38, 19.24], [-3.63, 3.8, 19.72], [-3.63, 6.58, 19.73], [-5.08, 1.37, 19.94], [-3.63, 2.2, 20.39], [-3.64, 5.19, 20.76], [-5.1, 5.24, 21.71], [-3.63, 2.35, 22.12], [-5.08, 2.45, 23.06], [-5.09, 5.32, 23.44], [-3.62, 6.18, 23.83], [-5.08, 1.0, 24.06], [-5.12, 3.77, 24.1], [-3.64, 0.16, 24.47], [-2.18, 7.37, 6.69], [-0.72, 3.79, 6.51], [-0.73, 6.57, 6.63], [-2.18, 1.39, 6.81], [-0.73, 2.33, 7.22], [-0.73, 5.01, 7.58], [-2.18, 5.27, 8.54], [-0.73, 2.35, 8.97], [-2.18, 2.41, 9.91], [-2.18, 5.4, 10.27], [-0.73, 6.23, 10.72], [-2.18, 1.01, 10.93], [-2.18, 3.8, 10.94], [-0.73, 0.22, 11.43], [-2.18, 3.58, 12.66], [-0.73, 7.6, 13.14], [-0.73, 2.78, 13.16], [-2.18, 5.17, 13.36], [-0.73, 6.0, 13.81], [-0.73, 1.38, 14.18], [-2.18, 1.41, 15.13], [-0.73, 6.19, 15.53], [-2.18, 6.22, 16.48], [-2.18, 1.59, 16.86], [-0.73, 2.43, 17.3], [-2.18, 4.82, 17.51], [-2.18, 0.0, 17.53], [-0.73, 4.01, 18.0], [-2.18, 7.38, 19.24], [-0.72, 3.8, 19.72], [-0.72, 6.58, 19.74], [-2.18, 1.37, 19.94], [-0.73, 2.2, 20.39], [-0.72, 5.18, 20.75], [-2.18, 5.21, 21.68], [-0.73, 2.35, 22.12], [-2.18, 2.44, 23.07], [-2.18, 5.33, 23.4], [-0.73, 6.18, 23.84], [-2.18, 1.0, 24.12], [-2.18, 3.79, 24.08], [-0.72, 0.16, 24.48], [-7.98, 7.37, 6.69], [-6.53, 3.79, 6.51], [-6.53, 6.57, 6.63], [-7.98, 1.39, 6.81], [-6.53, 2.33, 7.22], [-6.53, 5.01, 7.58], [-7.98, 5.27, 8.54], [-6.53, 2.35, 8.97], [-7.98, 2.41, 9.91], [-7.98, 5.4, 10.27], [-6.53, 6.23, 10.72], [-7.98, 1.01, 10.93], [-7.98, 3.8, 10.94], [-6.53, 0.22, 11.43], [-7.98, 3.58, 12.66], [-6.53, 7.6, 13.14], [-6.53, 2.78, 13.16], [-7.98, 5.17, 13.36], [-6.53, 6.0, 13.81], [-6.53, 1.38, 14.18], [-7.98, 1.41, 15.13], [-6.53, 6.19, 15.53], [-7.98, 6.22, 16.48], [-7.98, 1.59, 16.86], [-6.53, 2.43, 17.3], [-7.98, 4.82, 17.51], [-7.98, 0.0, 17.53], [-6.53, 4.01, 18.0], [-7.98, 7.38, 19.24], [-6.53, 3.8, 19.72], [-6.53, 6.58, 19.74], [-7.98, 1.37, 19.94], [-6.53, 2.2, 20.38], [-6.54, 5.18, 20.75], [-7.97, 5.24, 21.71], [-6.53, 2.35, 22.1], [-7.98, 2.45, 23.06], [-7.98, 5.32, 23.45], [-6.53, 6.18, 24.04], [-7.98, 0.99, 24.06], [-7.95, 3.77, 24.1], [-6.53, 0.23, 24.57], [-2.16, 3.34, 41.49], [-2.16, 5.87, 40.15], [-4.34, 4.61, 38.27], [-2.16, 3.34, 36.35], [-4.34, 2.08, 35.05], [-4.34, 4.6, 32.9], [-2.16, 3.34, 31.6], [-2.16, 5.77, 29.84], [-4.24, 4.64, 27.64], [-2.14, 3.36, 26.2], [-6.52, 3.34, 41.49], [-6.52, 5.87, 40.15], [-8.69, 4.61, 38.27], [-6.52, 3.34, 36.35], [-8.69, 2.08, 35.05], [-8.69, 4.6, 32.9], [-6.52, 3.34, 31.6], [-6.51, 5.85, 29.58], [-0.06, 4.67, 27.65], [-6.52, 3.57, 25.78], [-4.34, 7.14, 41.49], [-4.34, 2.07, 40.15], [-6.52, 0.81, 38.27], [-4.34, 7.14, 36.35], [-6.52, 5.88, 35.05], [-6.52, 0.8, 32.9], [-4.34, 7.14, 31.6], [-4.39, 2.16, 29.74], [-6.52, 0.7, 27.07], [-4.03, 7.12, 26.99], [-8.69, 7.14, 41.49], [-8.69, 2.07, 40.15], [-2.16, 0.81, 38.27], [-8.69, 7.14, 36.35], [-2.16, 5.88, 35.05], [-2.16, 0.8, 32.9], [-8.69, 7.14, 31.6], [-8.66, 2.16, 29.74], [-2.18, 0.8, 28.36], [-0.32, 7.14, 26.99]], "relaxed_positions_A": [[-5.08, 7.37, 6.69], [-3.63, 3.79, 6.51], [-3.63, 6.57, 6.63], [-5.08, 1.39, 6.81], [-3.63, 2.33, 7.22], [-3.63, 5.01, 7.58], [-5.08, 5.27, 8.54], [-3.63, 2.35, 8.97], [-5.08, 2.41, 9.91], [-5.08, 5.4, 10.27], [-3.63, 6.23, 10.72], [-5.08, 1.01, 10.93], [-5.08, 3.8, 10.94], [-3.63, 0.22, 11.43], [-5.08, 3.58, 12.66], [-3.63, 7.6, 13.14], [-3.63, 2.78, 13.16], [-5.08, 5.17, 13.36], [-3.63, 6.0, 13.81], [-3.63, 1.38, 14.18], [-5.08, 1.41, 15.13], [-3.63, 6.19, 15.53], [-5.08, 6.22, 16.48], [-5.08, 1.59, 16.86], [-3.63, 2.43, 17.3], [-5.08, 4.82, 17.51], [-5.08, 0.0, 17.53], [-3.63, 4.01, 18.0], [-5.08, 7.38, 19.24], [-3.64, 3.8, 19.73], [-3.63, 6.58, 19.73], [-5.08, 1.37, 19.93], [-3.63, 2.2, 20.4], [-3.64, 5.18, 20.76], [-5.09, 5.24, 21.72], [-3.62, 2.34, 22.13], [-5.08, 2.44, 23.07], [-5.08, 5.32, 23.46], [-3.62, 6.18, 23.85], [-5.08, 0.99, 24.08], [-5.11, 3.77, 24.11], [-3.64, 0.15, 24.52], [-2.18, 7.37, 6.69], [-0.72, 3.79, 6.51], [-0.73, 6.57, 6.63], [-2.18, 1.39, 6.81], [-0.73, 2.33, 7.22], [-0.73, 5.01, 7.58], [-2.18, 5.27, 8.54], [-0.73, 2.35, 8.97], [-2.18, 2.41, 9.91], [-2.18, 5.4, 10.27], [-0.73, 6.23, 10.72], [-2.18, 1.01, 10.93], [-2.18, 3.8, 10.94], [-0.73, 0.22, 11.43], [-2.18, 3.58, 12.66], [-0.73, 7.6, 13.14], [-0.73, 2.78, 13.16], [-2.18, 5.17, 13.36], [-0.73, 6.0, 13.81], [-0.73, 1.38, 14.18], [-2.18, 1.41, 15.13], [-0.73, 6.19, 15.53], [-2.18, 6.22, 16.48], [-2.18, 1.59, 16.86], [-0.73, 2.43, 17.3], [-2.18, 4.82, 17.51], [-2.18, 0.0, 17.53], [-0.73, 4.01, 18.0], [-2.18, 7.38, 19.24], [-0.72, 3.8, 19.73], [-0.72, 6.58, 19.73], [-2.18, 1.37, 19.93], [-0.73, 2.2, 20.4], [-0.72, 5.18, 20.76], [-2.18, 5.2, 21.69], [-0.73, 2.34, 22.13], [-2.18, 2.44, 23.09], [-2.18, 5.32, 23.41], [-0.73, 6.18, 23.85], [-2.18, 1.0, 24.15], [-2.18, 3.79, 24.1], [-0.71, 0.15, 24.52], [-7.98, 7.37, 6.69], [-6.53, 3.79, 6.51], [-6.53, 6.57, 6.63], [-7.98, 1.39, 6.81], [-6.53, 2.33, 7.22], [-6.53, 5.01, 7.58], [-7.98, 5.27, 8.54], [-6.53, 2.35, 8.97], [-7.98, 2.41, 9.91], [-7.98, 5.4, 10.27], [-6.53, 6.23, 10.72], [-7.98, 1.01, 10.93], [-7.98, 3.8, 10.94], [-6.53, 0.22, 11.43], [-7.98, 3.58, 12.66], [-6.53, 7.6, 13.14], [-6.53, 2.78, 13.16], [-7.98, 5.17, 13.36], [-6.53, 6.0, 13.81], [-6.53, 1.38, 14.18], [-7.98, 1.41, 15.13], [-6.53, 6.19, 15.53], [-7.98, 6.22, 16.48], [-7.98, 1.59, 16.86], [-6.53, 2.43, 17.3], [-7.98, 4.82, 17.51], [-7.98, 0.0, 17.53], [-6.53, 4.01, 18.0], [-7.98, 7.38, 19.24], [-6.53, 3.8, 19.72], [-6.53, 6.57, 19.73], [-7.98, 1.37, 19.93], [-6.53, 2.2, 20.39], [-6.53, 5.18, 20.76], [-7.97, 5.24, 21.72], [-6.53, 2.34, 22.11], [-7.98, 2.44, 23.07], [-7.98, 5.32, 23.46], [-6.53, 6.17, 24.06], [-7.98, 0.99, 24.08], [-7.96, 3.77, 24.11], [-6.53, 0.23, 24.59], [-2.18, 3.37, 41.58], [-2.17, 5.9, 40.24], [-4.35, 4.63, 38.36], [-2.17, 3.37, 36.44], [-4.35, 2.11, 35.14], [-4.35, 4.63, 32.99], [-2.17, 3.37, 31.69], [-2.17, 5.81, 29.88], [-4.24, 4.67, 27.76], [-2.17, 3.35, 26.23], [-6.53, 3.37, 41.58], [-6.53, 5.9, 40.24], [-8.7, 4.63, 38.36], [-6.53, 3.37, 36.44], [-8.7, 2.11, 35.14], [-8.71, 4.63, 32.99], [-6.53, 3.37, 31.69], [-6.53, 5.88, 29.61], [-0.11, 4.67, 27.76], [-6.53, 3.61, 25.79], [-4.35, 7.17, 41.58], [-4.35, 2.1, 40.24], [-6.53, 0.84, 38.36], [-4.35, 7.17, 36.44], [-6.53, 5.9, 35.14], [-6.53, 0.83, 32.99], [-4.35, 7.16, 31.69], [-4.37, 2.2, 29.76], [-6.53, 0.76, 27.08], [-4.05, 7.13, 27.03], [-8.71, 7.17, 41.58], [-8.71, 2.1, 40.24], [-2.17, 0.84, 38.36], [-8.7, 7.17, 36.44], [-2.17, 5.9, 35.14], [-2.17, 0.83, 32.99], [-8.71, 7.16, 31.69], [-8.69, 2.2, 29.76], [-2.17, 0.8, 28.39], [-0.3, 7.13, 27.03]], "largest_force_eV_per_A": 0.06}, "notes_on_the_results": {"warnings": ["The slab of Si₃N₄ carries a field, by which its levels are put 0.22 eV higher at the interface than in its middle. The values are less sure for that.", "Alone, the slab of Si₃N₄ has states deep in its gap, as a face that isn't fully reconstructed does. Its bare levels, the dipole and the work may therefore be far from a real surface's, and so may the line-up where the crystals hardly bond.", "SrSn₂As₂ has few states at its Fermi level, which its faces, strain or doping can therefore move, and it's calculated without spin–orbit coupling. On this k-mesh its slab shows a gap of 0.18 eV, within which that level is unsure, and the standard errors allow half of it."]}, "run_times": ["structure search with the learned potential PET-MAD and D3 (166 atoms): 483 s on 16 vCPUs (AMD EPYC).", "r²SCAN+rVV10 potentials and edges of a bulk crystal in our DFT code (14 atoms): 7 s on 16 vCPUs (AMD EPYC).", "HSE06 band edges of a bulk crystal in our DFT code (14 atoms): 12 s on 16 vCPUs (AMD EPYC).", "r²SCAN+rVV10 relaxation of a slab in our DFT code, 3 runs (40 to 166 atoms): 41 to 413 s each on 16 vCPUs (AMD EPYC, Intel Xeon).", "r²SCAN+rVV10 single point of a slab in our DFT code (166 atoms): 1,400 s on 60 vCPUs (Intel Xeon).", "r²SCAN+rVV10 single point of a slab in our DFT code, 2 runs (40 to 126 atoms): 179 to 321 s each on 16 vCPUs (AMD EPYC, Intel Xeon)."]}